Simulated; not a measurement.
{"series": "I in silicides, between the sites", "what_changes": "the host", "about": "These values are gathered from the members' own records, and the series may have further members that aren't given here. A pair of members is compared in the methods that have both. The methods disagree on it if two put it in opposite orders, each by more than any stated margin, and it's otherwise too close to tell if one is within that margin. Signs are counted likewise. A percentage is null where the mean size is within the margin. Agreement between methods doesn't show that they're right.", "quantities": [{"quantity": "the static solution energy from the guest's element, in eV", "methods_and_checks": ["The guest's element is taken as I₂ gas, which is not its standard state. Calculated in VASP, in an ideal crystal, at r²SCAN's structures, which began from learned potentials' searches. The other methods are single points. We found no sound measurement for this sort of guest and host, so these values are unchecked."], "members": [{"member": "C49 TiSi₂", "note": "In its lowest form the guest has taken a host atom's site, and pushed that atom out. In the lowest interstitial at least one of the host's atoms has left its own site, which may take a high barrier. The values assume that such an atom stays near, though it may go off altogether and leave the guest with a vacancy. Its own record lists a doubt.", "r²SCAN": 8.73, "r²SCAN+rVV10": 8.56, "PBEsol": 8.3, "RPBE": 8.5}, {"member": "TiSi", "note": "In its lowest form the guest has taken a host atom's site, and pushed that atom out. In the lowest interstitial at least one of the host's atoms has left its own site, which may take a high barrier. The values assume that such an atom stays near, though it may go off altogether and leave the guest with a vacancy. By the quicker settings, the guest in the undisturbed crystal lies about 2.0 eV higher, and would have a higher solution energy, a stronger binding to vacancies and perhaps a lower barrier, by up to that much. Its own record lists a doubt.", "r²SCAN": 8.28, "r²SCAN+rVV10": 8.06, "PBEsol": 7.38, "RPBE": 8.03}, {"member": "TiSi₂", "note": "In its lowest form the guest has taken a host atom's site, and pushed that atom out. Its own record lists a doubt.", "r²SCAN": 4.83, "r²SCAN+rVV10": 4.61, "PBEsol": 4.46, "RPBE": 5.05}, {"member": "Ti₅Si₃", "r²SCAN": 2.19, "r²SCAN+rVV10": 1.93, "PBEsol": 1.53, "RPBE": 2.44}, {"member": "CoSi", "note": "In its lowest form the guest has taken a host atom's site, and pushed that atom out. Its own record lists a doubt.", "r²SCAN": 12.28, "r²SCAN+rVV10": 12.14, "PBEsol": 11.12, "RPBE": 11.13}, {"member": "CoSi₂", "note": "In its lowest form the guest has taken a host atom's site, and pushed that atom out. In the lowest interstitial at least one of the host's atoms has left its own site, which may take a high barrier. The values assume that such an atom stays near, though it may go off altogether and leave the guest with a vacancy. Its own record lists a doubt.", "r²SCAN": 5.81, "r²SCAN+rVV10": 5.55, "PBEsol": 5.04, "RPBE": 5.56}, {"member": "NiSi", "note": "In its lowest form the guest has taken a host atom's site, and pushed that atom out. In the lowest interstitial at least one of the host's atoms has left its own site, which may take a high barrier. The values assume that such an atom stays near, though it may go off altogether and leave the guest with a vacancy. Its own record lists a doubt.", "r²SCAN": 6.89, "r²SCAN+rVV10": 6.71, "PBEsol": 6.23, "RPBE": 6.53}, {"member": "Ni₂Si", "note": "In its lowest form the guest has taken a host atom's site, and pushed that atom out. Its own record lists a doubt.", "r²SCAN": 8.61, "r²SCAN+rVV10": 8.48, "PBEsol": 7.95, "RPBE": 7.97}, {"member": "Ni₃Si", "note": "In its lowest form the guest has taken a host atom's site, and pushed that atom out. In the lowest interstitial at least one of the host's atoms has left its own site, which may take a high barrier. The values assume that such an atom stays near, though it may go off altogether and leave the guest with a vacancy. Its own record lists a doubt.", "r²SCAN": 7.89, "r²SCAN+rVV10": 7.79, "PBEsol": 7.31, "RPBE": 7.18}, {"member": "ZrSi₂", "note": "In its lowest form the guest has taken a host atom's site, and pushed that atom out. In the lowest interstitial at least one of the host's atoms has left its own site, which may take a high barrier. The values assume that such an atom stays near, though it may go off altogether and leave the guest with a vacancy. Its own record lists a doubt.", "r²SCAN": 6.13, "r²SCAN+rVV10": 5.94, "PBEsol": 5.8, "RPBE": 6.22}, {"member": "MoSi₂", "note": "In its lowest form the guest has taken a host atom's site, and pushed that atom out. Its own record lists a doubt.", "r²SCAN": 10.57, "r²SCAN+rVV10": 10.37, "PBEsol": 9.75, "RPBE": 10.17}, {"member": "Mo₃Si", "note": "In its lowest form the guest has taken a host atom's site, and pushed that atom out. In the lowest interstitial at least one of the host's atoms has left its own site, which may take a high barrier. The values assume that such an atom stays near, though it may go off altogether and leave the guest with a vacancy. Its own record lists a doubt.", "r²SCAN": 11.05, "r²SCAN+rVV10": 10.89, "PBEsol": 10.3, "RPBE": 10.61}, {"member": "CsCl-type RuSi", "note": "In its lowest form the guest has taken a host atom's site, and pushed that atom out. Its own record lists a doubt.", "r²SCAN": 12.48, "r²SCAN+rVV10": 12.38, "PBEsol": 11.51, "RPBE": 11.56}, {"member": "RhSi", "note": "In its lowest form the guest has taken a host atom's site, and pushed that atom out. In the lowest interstitial at least one of the host's atoms has left its own site, which may take a high barrier. The values assume that such an atom stays near, though it may go off altogether and leave the guest with a vacancy. Its own record lists a doubt.", "r²SCAN": 5.96, "r²SCAN+rVV10": 5.81, "PBEsol": 5.82, "RPBE": 6.03}, {"member": "Pd₂Si", "note": "Its own record lists a doubt.", "r²SCAN+rVV10": 3.46, "PBEsol": 3.48, "RPBE": 3.54}, {"member": "TaSi₂", "note": "In its lowest form the guest has taken a host atom's site, and pushed that atom out. In the lowest interstitial at least one of the host's atoms has left its own site, which may take a high barrier. The values assume that such an atom stays near, though it may go off altogether and leave the guest with a vacancy. Its own record lists a doubt.", "r²SCAN": 8.48, "r²SCAN+rVV10": 8.26, "PBEsol": 7.78, "RPBE": 8.39}, {"member": "WSi₂", "note": "In its lowest form the guest has taken a host atom's site, and pushed that atom out. In the lowest interstitial at least one of the host's atoms has left its own site, which may take a high barrier. The values assume that such an atom stays near, though it may go off altogether and leave the guest with a vacancy. Its own record lists a doubt.", "r²SCAN": 12.23, "r²SCAN+rVV10": 12.04, "PBEsol": 11.32, "RPBE": 11.71}, {"member": "IrSi", "note": "In its lowest form the guest has taken a host atom's site, and pushed that atom out. In the lowest interstitial at least one of the host's atoms has left its own site, which may take a high barrier. The values assume that such an atom stays near, though it may go off altogether and leave the guest with a vacancy. Its own record lists a doubt.", "r²SCAN": 5.84, "r²SCAN+rVV10": 5.69, "PBEsol": 5.68, "RPBE": 5.9}]}, {"quantity": "the static migration barrier in the easiest direction, in eV", "methods_and_checks": ["Calculated in VASP, in an ideal crystal, at r²SCAN's structures, which began from learned potentials' searches. The other methods are single points. We found no sound measurement for this sort of guest and host, so these values are unchecked."], "members": [{"member": "C49 TiSi₂", "note": "In its lowest form the guest has taken a host atom's site, and pushed that atom out. In the lowest interstitial at least one of the host's atoms has left its own site, which may take a high barrier. The values assume that such an atom stays near, though it may go off altogether and leave the guest with a vacancy. With vacancies in equilibrium, r²SCAN has at most about 10^-33 of the guests as interstitials at 400 °C. Its own record lists a doubt.", "r²SCAN": 2.34, "r²SCAN+rVV10": 2.39, "PBEsol": 2.34, "RPBE": 2.11}, {"member": "TiSi", "note": "In its lowest form the guest has taken a host atom's site, and pushed that atom out. In the lowest interstitial at least one of the host's atoms has left its own site, which may take a high barrier. The values assume that such an atom stays near, though it may go off altogether and leave the guest with a vacancy. By the quicker settings, the guest in the undisturbed crystal lies about 2.0 eV higher, and would have a higher solution energy, a stronger binding to vacancies and perhaps a lower barrier, by up to that much. With vacancies in equilibrium, r²SCAN has at most about 10^-28 of the guests as interstitials at 400 °C. Its own record lists a doubt.", "r²SCAN": 2.09, "r²SCAN+rVV10": 2.13, "PBEsol": 2.09, "RPBE": 1.87}, {"member": "TiSi₂", "note": "In its lowest form the guest has taken a host atom's site, and pushed that atom out. With vacancies in equilibrium, r²SCAN has at most about 10^-16 of the guests as interstitials at 400 °C. Its own record lists a doubt.", "r²SCAN": 2.98, "r²SCAN+rVV10": 3.02, "PBEsol": 2.94, "RPBE": 2.72}, {"member": "Ti₅Si₃", "note": "Its own record lists a doubt.", "r²SCAN": 2.39, "r²SCAN+rVV10": 2.42, "PBEsol": 2.36, "RPBE": 2.22}, {"member": "CoSi", "note": "In its lowest form the guest has taken a host atom's site, and pushed that atom out. With vacancies in equilibrium, r²SCAN has at most about 10^-43 of the guests as interstitials at 400 °C. Its own record lists a doubt.", "r²SCAN": 2.69, "r²SCAN+rVV10": 2.73, "PBEsol": 2.64, "RPBE": 2.45}, {"member": "CoSi₂", "note": "In its lowest form the guest has taken a host atom's site, and pushed that atom out. In the lowest interstitial at least one of the host's atoms has left its own site, which may take a high barrier. The values assume that such an atom stays near, though it may go off altogether and leave the guest with a vacancy. With vacancies in equilibrium, r²SCAN has at most about 10^-13 of the guests as interstitials at 400 °C. Its own record lists a doubt.", "r²SCAN": 2.71, "r²SCAN+rVV10": 2.73, "PBEsol": 2.56, "RPBE": 2.46}, {"member": "NiSi", "note": "In its lowest form the guest has taken a host atom's site, and pushed that atom out. In the lowest interstitial at least one of the host's atoms has left its own site, which may take a high barrier. The values assume that such an atom stays near, though it may go off altogether and leave the guest with a vacancy. With vacancies in equilibrium, r²SCAN has at most about 10^-20 of the guests as interstitials at 400 °C. Its own record lists a doubt.", "r²SCAN": 2.22, "r²SCAN+rVV10": 2.24, "PBEsol": 2.03, "RPBE": 1.87}, {"member": "Ni₂Si", "note": "In its lowest form the guest has taken a host atom's site, and pushed that atom out. With vacancies in equilibrium, r²SCAN has at most about 10^-26 of the guests as interstitials at 400 °C. Its own record lists a doubt.", "r²SCAN+rVV10": 1.76, "PBEsol": 1.61, "RPBE": 1.39}, {"member": "Ni₃Si", "note": "In its lowest form the guest has taken a host atom's site, and pushed that atom out. In the lowest interstitial at least one of the host's atoms has left its own site, which may take a high barrier. The values assume that such an atom stays near, though it may go off altogether and leave the guest with a vacancy. With vacancies in equilibrium, r²SCAN has at most about 10^-22 of the guests as interstitials at 400 °C. Its own record lists a doubt.", "r²SCAN": 2.08, "r²SCAN+rVV10": 2.13, "PBEsol": 2.0, "RPBE": 1.79}, {"member": "ZrSi₂", "note": "In its lowest form the guest has taken a host atom's site, and pushed that atom out. In the lowest interstitial at least one of the host's atoms has left its own site, which may take a high barrier. The values assume that such an atom stays near, though it may go off altogether and leave the guest with a vacancy. With vacancies in equilibrium, r²SCAN has at most about 10^-23 of the guests as interstitials at 400 °C. Its own record lists a doubt.", "r²SCAN+rVV10": 1.73, "PBEsol": 1.71, "RPBE": 1.58}, {"member": "MoSi₂", "note": "In its lowest form the guest has taken a host atom's site, and pushed that atom out. With vacancies in equilibrium, r²SCAN has at most about 10^-38 of the guests as interstitials at 400 °C. Its own record lists a doubt.", "r²SCAN": 3.44, "r²SCAN+rVV10": 3.5, "PBEsol": 3.47, "RPBE": 3.27}, {"member": "Mo₃Si", "note": "In its lowest form the guest has taken a host atom's site, and pushed that atom out. In the lowest interstitial at least one of the host's atoms has left its own site, which may take a high barrier. The values assume that such an atom stays near, though it may go off altogether and leave the guest with a vacancy. With vacancies in equilibrium, r²SCAN has at most about 10^-41 of the guests as interstitials at 400 °C. Its own record lists a doubt.", "r²SCAN": 2.05, "r²SCAN+rVV10": 2.1, "PBEsol": 2.0, "RPBE": 1.87}, {"member": "CsCl-type RuSi", "note": "In its lowest form the guest has taken a host atom's site, and pushed that atom out. With vacancies in equilibrium, r²SCAN has at most about 10^-43 of the guests as interstitials at 400 °C. Its own record lists a doubt.", "r²SCAN": 1.8, "r²SCAN+rVV10": 1.84, "PBEsol": 1.88, "RPBE": 1.71}, {"member": "RhSi", "note": "In its lowest form the guest has taken a host atom's site, and pushed that atom out. In the lowest interstitial at least one of the host's atoms has left its own site, which may take a high barrier. The values assume that such an atom stays near, though it may go off altogether and leave the guest with a vacancy. With vacancies in equilibrium, r²SCAN has at most about 10^-16 of the guests as interstitials at 400 °C. Its own record lists a doubt.", "r²SCAN": 2.9, "r²SCAN+rVV10": 2.95, "PBEsol": 2.65, "RPBE": 2.54}, {"member": "Pd₂Si", "note": "With vacancies in equilibrium, r²SCAN has at most about 10^-5 of the guests as interstitials at 400 °C. Its own record lists a doubt.", "r²SCAN+rVV10": 2.89, "PBEsol": 2.92, "RPBE": 2.48}, {"member": "TaSi₂", "note": "In its lowest form the guest has taken a host atom's site, and pushed that atom out. In the lowest interstitial at least one of the host's atoms has left its own site, which may take a high barrier. The values assume that such an atom stays near, though it may go off altogether and leave the guest with a vacancy. With vacancies in equilibrium, r²SCAN has at most about 10^-29 of the guests as interstitials at 400 °C. Its own record lists a doubt.", "r²SCAN": 2.89, "r²SCAN+rVV10": 2.91, "PBEsol": 2.8, "RPBE": 2.64}, {"member": "WSi₂", "note": "In its lowest form the guest has taken a host atom's site, and pushed that atom out. In the lowest interstitial at least one of the host's atoms has left its own site, which may take a high barrier. The values assume that such an atom stays near, though it may go off altogether and leave the guest with a vacancy. With vacancies in equilibrium, r²SCAN has at most about 10^-44 of the guests as interstitials at 400 °C. Its own record lists a doubt.", "r²SCAN": 3.22, "r²SCAN+rVV10": 3.27, "PBEsol": 2.98, "RPBE": 2.81}, {"member": "IrSi", "note": "In its lowest form the guest has taken a host atom's site, and pushed that atom out. In the lowest interstitial at least one of the host's atoms has left its own site, which may take a high barrier. The values assume that such an atom stays near, though it may go off altogether and leave the guest with a vacancy. With vacancies in equilibrium, r²SCAN has at most about 10^-13 of the guests as interstitials at 400 °C. Its own record lists a doubt.", "r²SCAN": 3.03, "r²SCAN+rVV10": 3.08, "PBEsol": 2.58, "RPBE": 2.52}]}, {"quantity": "log₁₀ of a lone interstitial's diffusivity in m²/s, in the fastest direction at 400 °C, by transition-state theory with the guest's own vibrations", "methods_and_checks": ["Calculated in VASP, in an ideal crystal, at r²SCAN's structures, which began from learned potentials' searches. The other methods are single points. We found no sound measurement for this sort of guest and host, so these values are unchecked."], "members": [{"member": "C49 TiSi₂", "note": "In its lowest form the guest has taken a host atom's site, and pushed that atom out. In the lowest interstitial at least one of the host's atoms has left its own site, which may take a high barrier. The values assume that such an atom stays near, though it may go off altogether and leave the guest with a vacancy. With vacancies in equilibrium, r²SCAN has at most about 10^-33 of the guests as interstitials at 400 °C. Its own record lists a doubt.", "r²SCAN": -24.4, "r²SCAN+rVV10": -24.8, "PBEsol": -24.4, "RPBE": -22.6}, {"member": "TiSi", "note": "In its lowest form the guest has taken a host atom's site, and pushed that atom out. In the lowest interstitial at least one of the host's atoms has left its own site, which may take a high barrier. The values assume that such an atom stays near, though it may go off altogether and leave the guest with a vacancy. By the quicker settings, the guest in the undisturbed crystal lies about 2.0 eV higher, and would have a higher solution energy, a stronger binding to vacancies and perhaps a lower barrier, by up to that much. With vacancies in equilibrium, r²SCAN has at most about 10^-28 of the guests as interstitials at 400 °C. Its own record lists a doubt.", "r²SCAN+rVV10": -22.3, "RPBE": -20.4}, {"member": "TiSi₂", "note": "In its lowest form the guest has taken a host atom's site, and pushed that atom out. With vacancies in equilibrium, r²SCAN has at most about 10^-16 of the guests as interstitials at 400 °C. Its own record lists a doubt.", "r²SCAN": -28.6, "r²SCAN+rVV10": -28.9, "PBEsol": -28.3, "RPBE": -26.7}, {"member": "Ti₅Si₃", "note": "Its own record lists a doubt.", "r²SCAN": -24.4, "r²SCAN+rVV10": -24.7, "PBEsol": -24.2, "RPBE": -23.2}, {"member": "CoSi", "note": "In its lowest form the guest has taken a host atom's site, and pushed that atom out. With vacancies in equilibrium, r²SCAN has at most about 10^-43 of the guests as interstitials at 400 °C. Its own record lists a doubt.", "r²SCAN": -27.6, "r²SCAN+rVV10": -27.9, "PBEsol": -27.1, "RPBE": -25.8}, {"member": "CoSi₂", "note": "In its lowest form the guest has taken a host atom's site, and pushed that atom out. In the lowest interstitial at least one of the host's atoms has left its own site, which may take a high barrier. The values assume that such an atom stays near, though it may go off altogether and leave the guest with a vacancy. With vacancies in equilibrium, r²SCAN has at most about 10^-13 of the guests as interstitials at 400 °C. Its own record lists a doubt.", "r²SCAN": -27.3, "r²SCAN+rVV10": -27.7, "PBEsol": -26.2, "RPBE": -24.9}, {"member": "NiSi", "note": "In its lowest form the guest has taken a host atom's site, and pushed that atom out. In the lowest interstitial at least one of the host's atoms has left its own site, which may take a high barrier. The values assume that such an atom stays near, though it may go off altogether and leave the guest with a vacancy. With vacancies in equilibrium, r²SCAN has at most about 10^-20 of the guests as interstitials at 400 °C. Its own record lists a doubt.", "r²SCAN": -23.4, "r²SCAN+rVV10": -23.5, "RPBE": -20.9}, {"member": "Ni₂Si", "note": "In its lowest form the guest has taken a host atom's site, and pushed that atom out. With vacancies in equilibrium, r²SCAN has at most about 10^-26 of the guests as interstitials at 400 °C. Its own record lists a doubt.", "r²SCAN+rVV10": -19.9, "PBEsol": -19.3, "RPBE": -17.5}, {"member": "Ni₃Si", "note": "In its lowest form the guest has taken a host atom's site, and pushed that atom out. In the lowest interstitial at least one of the host's atoms has left its own site, which may take a high barrier. The values assume that such an atom stays near, though it may go off altogether and leave the guest with a vacancy. With vacancies in equilibrium, r²SCAN has at most about 10^-22 of the guests as interstitials at 400 °C. Its own record lists a doubt.", "r²SCAN": -23.6, "r²SCAN+rVV10": -24.0, "PBEsol": -23.0, "RPBE": -21.4}, {"member": "ZrSi₂", "note": "In its lowest form the guest has taken a host atom's site, and pushed that atom out. In the lowest interstitial at least one of the host's atoms has left its own site, which may take a high barrier. The values assume that such an atom stays near, though it may go off altogether and leave the guest with a vacancy. With vacancies in equilibrium, r²SCAN has at most about 10^-23 of the guests as interstitials at 400 °C. Its own record lists a doubt.", "r²SCAN+rVV10": -20.2, "PBEsol": -20.1, "RPBE": -19.1}, {"member": "MoSi₂", "note": "In its lowest form the guest has taken a host atom's site, and pushed that atom out. With vacancies in equilibrium, r²SCAN has at most about 10^-38 of the guests as interstitials at 400 °C. Its own record lists a doubt.", "r²SCAN": -32.5, "r²SCAN+rVV10": -33.0, "PBEsol": -32.8, "RPBE": -31.3}, {"member": "Mo₃Si", "note": "In its lowest form the guest has taken a host atom's site, and pushed that atom out. In the lowest interstitial at least one of the host's atoms has left its own site, which may take a high barrier. The values assume that such an atom stays near, though it may go off altogether and leave the guest with a vacancy. With vacancies in equilibrium, r²SCAN has at most about 10^-41 of the guests as interstitials at 400 °C. Its own record lists a doubt.", "r²SCAN": -23.1, "r²SCAN+rVV10": -23.5, "PBEsol": -22.9, "RPBE": -21.9}, {"member": "CsCl-type RuSi", "note": "In its lowest form the guest has taken a host atom's site, and pushed that atom out. With vacancies in equilibrium, r²SCAN has at most about 10^-43 of the guests as interstitials at 400 °C. Its own record lists a doubt.", "r²SCAN": -21.1, "r²SCAN+rVV10": -21.4, "PBEsol": -21.8, "RPBE": -20.5}, {"member": "RhSi", "note": "In its lowest form the guest has taken a host atom's site, and pushed that atom out. In the lowest interstitial at least one of the host's atoms has left its own site, which may take a high barrier. The values assume that such an atom stays near, though it may go off altogether and leave the guest with a vacancy. With vacancies in equilibrium, r²SCAN has at most about 10^-16 of the guests as interstitials at 400 °C. Its own record lists a doubt.", "r²SCAN": -28.8, "r²SCAN+rVV10": -29.1, "PBEsol": -26.7, "RPBE": -25.6}, {"member": "Pd₂Si", "note": "With vacancies in equilibrium, r²SCAN has at most about 10^-5 of the guests as interstitials at 400 °C. Its own record lists a doubt.", "r²SCAN+rVV10": -27.4, "PBEsol": -27.6, "RPBE": -24.3}, {"member": "TaSi₂", "note": "In its lowest form the guest has taken a host atom's site, and pushed that atom out. In the lowest interstitial at least one of the host's atoms has left its own site, which may take a high barrier. The values assume that such an atom stays near, though it may go off altogether and leave the guest with a vacancy. With vacancies in equilibrium, r²SCAN has at most about 10^-29 of the guests as interstitials at 400 °C. Its own record lists a doubt.", "r²SCAN": -28.9, "r²SCAN+rVV10": -29.0, "PBEsol": -28.2, "RPBE": -27.0}, {"member": "WSi₂", "note": "In its lowest form the guest has taken a host atom's site, and pushed that atom out. In the lowest interstitial at least one of the host's atoms has left its own site, which may take a high barrier. The values assume that such an atom stays near, though it may go off altogether and leave the guest with a vacancy. With vacancies in equilibrium, r²SCAN has at most about 10^-44 of the guests as interstitials at 400 °C. Its own record lists a doubt.", "r²SCAN": -31.5, "r²SCAN+rVV10": -31.9, "PBEsol": -29.7, "RPBE": -28.4}, {"member": "IrSi", "note": "In its lowest form the guest has taken a host atom's site, and pushed that atom out. In the lowest interstitial at least one of the host's atoms has left its own site, which may take a high barrier. The values assume that such an atom stays near, though it may go off altogether and leave the guest with a vacancy. With vacancies in equilibrium, r²SCAN has at most about 10^-13 of the guests as interstitials at 400 °C. Its own record lists a doubt.", "r²SCAN": -29.4, "r²SCAN+rVV10": -29.7, "PBEsol": -26.1, "RPBE": -25.8}]}]}